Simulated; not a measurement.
{"property": "segregation of a dopant, solute or vacancy to a planar fault", "host": "GaP", "host_structure": "zinc-blende", "fault": "intrinsic stacking fault on (1 1 1)", "guest": "S on a site of P, at a charge of +1", "series": ["Guests on sites of P at the intrinsic stacking fault on (1 1 1) in zinc-blende GaP"], "definition": "A segregation energy is that of the cell with the guest at a site, less that with it at the reference, 12.2 Å from the fault's middle. A negative one means that the fault binds the guest. The cell has a uniform background of opposite charge, and no free carriers. The record is for this charge alone, which needn't be the stable one. The fault is polar: in r²SCAN an electron's potential energy steps by −0.003 eV across it, as the height rises towards the cation face. So a positive guest lies 0.003 eV higher anywhere above the fault, until free carriers screen the step. Its energies are shifted to count from the crystal on the other side, with the repeated cell's own field taken out. Every method takes r²SCAN's step, so they agree more than they otherwise would. ", "method": "r²SCAN in VASP 6.6.1, with plane waves and PAW, in a fixed periodic cell of 192 sites, in which the faults lie 25 Å apart and the guest 13.4 Å from its images. The learned potential PET-MAD, which knows no charge, relaxed 24 starts, with the guest or its neighbours pushed off each site. r²SCAN relaxed every atom, from each ideal site, shaken and without symmetry. It took the PAW files P, Ga and S, and our own optimiser moved the atoms. Any Bader charges are critic2's, on VASP's grid, and any moments are within the PAW spheres. The plane waves had a cutoff of 350 eV, with Gaussian smearing of 0.01 eV, and energies are taken to zero width. The k-mesh was 2×2×1, shifted off Γ. Each final structure was run with and without spin, unless it had closed shells and a gap of over 0.4 eV, and the lower state kept. HSE06 and PBEsol repeated the main sites as single points on r²SCAN's structures, at 350 and 350 eV. The structures were scaled by 1.001 for PBEsol, which brings the pure host to that functional's own volume. HSE06 began from r²SCAN's spin, at the one k-point (¼, ¼, ¼) and with a coarser grid for the orbitals, and its energies add r²SCAN's change from those to its own mesh and grid. There is no spin–orbit coupling, and no vibration or temperature. Neighbours are listed out to 2.89 Å, or to 1.22 times the nearest one's distance if that is more. The clean fault's and the perfect crystal's values are from smaller cells, with their own meshes and cutoffs. VASP's warning BRMIX is harmless where it comes from starting a charged cell with neutral atoms' densities.", "known_errors": "No segregation energy has been checked against a measurement. Wider or longer cells moved ten guests' energies by 0.003 eV (3%) on average, and at most by 0.019. A search with about three times the starts, and harder shakes, changed one of 32 cases drawn at random by over 0.01 eV: an interstitial H, by 0.08. None of those guests had a lone pair. Any checks and tests that are quoted were made in another program, our DFT code, on like cells. On 33 cases in semiconductors, the two programs' segregation energies differed on average by 0.005 eV (2%) in r²SCAN and 0.004 (2%) in HSE06, and at most by 0.04 of 1.5 eV.", "segregation_energy_on_the_site_nearest_the_fault's_middle_eV": {"r2SCAN": -0.015, "HSE06": -0.011, "PBEsol": -0.012}, "agreement": "The methods agree on the sign. They span 0.004, or 32% of their mean size.", "sites": [{"height_ang": -0.4, "segregation_energy_eV": {"r2SCAN": -0.015, "HSE06": -0.011, "PBEsol": -0.012}, "r2SCAN": {"without_the_guest": {"stacking": "hexagonal", "neighbours_ang": "3 Ga at 2.369, 1 Ga at 2.377"}, "neighbours_ang": "3 Ga at 2.458, 1 Ga at 2.469", "move_off_the_site_ang": 0.0, "bader_charge_e": -0.9, "gap_on_a_mesh_that_misses_the_band_edges_eV": 1.91}}, {"height_ang": 2.78, "segregation_energy_eV": {"r2SCAN": -0.012, "HSE06": -0.011, "PBEsol": -0.01}, "r2SCAN": {"without_the_guest": {"stacking": "hexagonal", "neighbours_ang": "3 Ga at 2.368, 1 Ga at 2.377"}, "neighbours_ang": "3 Ga at 2.458, 1 Ga at 2.467", "move_off_the_site_ang": 0.0, "bader_charge_e": -0.9, "gap_on_a_mesh_that_misses_the_band_edges_eV": 2.0}}, {"height_ang": -3.57, "segregation_energy_eV": {"r2SCAN": 0.001}, "r2SCAN": {"without_the_guest": {"stacking": "cubic", "neighbours_ang": "4 Ga at 2.368"}, "neighbours_ang": "4 Ga at 2.458", "move_off_the_site_ang": 0.0, "bader_charge_e": -0.9, "gap_on_a_mesh_that_misses_the_band_edges_eV": 1.93}}, {"height_ang": 5.93, "segregation_energy_eV": {"r2SCAN": 0.005}, "r2SCAN": {"without_the_guest": {"stacking": "cubic", "neighbours_ang": "4 Ga at 2.367"}, "neighbours_ang": "4 Ga at 2.456", "move_off_the_site_ang": 0.0, "bader_charge_e": -0.9, "gap_on_a_mesh_that_misses_the_band_edges_eV": 1.99}}, {"height_ang": -9.88, "segregation_energy_eV": {"r2SCAN": 0.0}, "r2SCAN": {"without_the_guest": {"stacking": "cubic", "neighbours_ang": "4 Ga at 2.367"}, "neighbours_ang": "4 Ga at 2.457", "move_off_the_site_ang": 0.0, "bader_charge_e": -0.9, "gap_on_a_mesh_that_misses_the_band_edges_eV": 1.96}}, {"height_ang": 12.24, "role": "the reference", "stands_at_eV": 0.003, "r2SCAN": {"without_the_guest": {"stacking": "cubic", "neighbours_ang": "4 Ga at 2.367"}, "neighbours_ang": "4 Ga at 2.457", "move_off_the_site_ang": 0.0, "bader_charge_e": -0.9, "gap_on_a_mesh_that_misses_the_band_edges_eV": 1.96}}], "clean_fault_r2SCAN": {"energy_mJ_per_m2": 45.1, "expansion_along_the_normal_ang": 0.031, "volume_for_each_site_ang3": 20.44}, "perfect_crystal_r2SCAN": {"space_group": "F-43m (216)", "unstrained_cell_to_which_the_indices_refer": {"a_ang": 5.466, "b_ang": 5.466, "c_ang": 5.466, "alpha": 90.0, "beta": 90.0, "gamma": 90.0}, "bulk_modulus_at_fixed_shape_and_sites_GPa": 91, "unstrained_gap_on_its_own_denser_mesh_eV": 1.9}, "structures_r2SCAN": {"about": "The atoms are those nearest the guest, in Å from it, with z along the fault's normal.", "cell_ang": [[11.596, -6.695, 0.0], [0.0, 13.39, 0.0], [0.0, 0.0, 25.28]], "at_a_height_of_-0.4_ang": ["S 0.000 0.000 0.000", "Ga 2.006 1.157 0.825", "Ga 0.000 -2.315 0.825", "Ga -2.006 1.158 0.825", "Ga 0.002 0.000 -2.469", "P -3.864 -0.014 -0.008", "P -1.920 3.354 -0.008", "P 1.922 3.353 -0.009", "P -1.943 -3.341 -0.008", "P 3.866 -0.014 -0.008", "P 1.945 -3.341 -0.008", "P 0.002 -2.244 -3.163", "P -1.942 1.122 -3.163", "P 1.945 1.122 -3.163", "P -1.928 1.113 3.178", "P 1.931 1.113 3.179", "P 0.002 -2.229 3.178", "Ga 0.001 -0.001 3.975"], "at_the_reference": ["S 0.000 0.000 0.000", "Ga -2.005 -1.158 0.821", "Ga 2.005 -1.157 0.821", "Ga 0.001 -0.001 -2.457", "Ga 0.000 2.315 0.821", "P -1.923 -1.110 3.164", "P 1.942 3.342 -0.008", "P 1.922 -1.109 3.165", "P 3.865 0.011 -0.008", "P 1.923 -3.353 -0.008", "P -1.942 3.342 -0.008", "P 1.942 1.120 -3.150", "P 0.000 2.221 3.165", "P -1.924 -3.353 -0.009", "P -1.941 1.120 -3.150", "P -3.866 0.011 -0.009", "P 0.001 -2.243 -3.150"]}, "run_times": ["r²SCAN relaxation of the perfect crystal, in VASP (2 atoms): 101 s on 16 vCPUs (AMD EPYC).", "r²SCAN relaxation of a fault, with single points of it and of the perfect crystal, in VASP, 2 runs (16 to 28 atoms): 379 to 705 s each on 32 vCPUs (AMD EPYC).", "a search of a guest's sites and forms on the learned potential PET-MAD (192 atoms): 112 s on 16 vCPUs (AMD EPYC).", "r²SCAN runs of the wide cell without a guest, in VASP, 2 runs (192 atoms): 616 to 2,044 s each on 32 vCPUs (AMD EPYC).", "r²SCAN relaxation and single point of a guest at one site, in VASP, 6 runs (192 atoms): 1,257 to 1,795 s each on 32 vCPUs (AMD EPYC, Intel Xeon).", "HSE06 single points on r²SCAN's structures, in VASP, 3 runs (192 atoms): 1,813 to 2,289 s each on 32 vCPUs (AMD EPYC).", "PBEsol search for the perfect crystal's volume, in VASP (2 atoms): 11 s on 16 vCPUs (AMD EPYC).", "PBEsol single points on r²SCAN's structures, in VASP, 3 runs (192 atoms): 228 to 243 s each on 32 vCPUs (AMD EPYC)."]}